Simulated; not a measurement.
{"formula": "SrIrF6", "space_group": "P-1", "property": "a calculation that gave no result", "of": {"calculation": "magnetocrystalline anisotropy", "settings": {"functional": "r2SCAN", "self-consistent": false}}, "method": {"name": "magnetocrystalline anisotropy, for the crystal as relaxed in r²SCAN", "program": "dft"}, "notes": ["The remaining notes are on the crystal's structure and ground state.", "With spin–orbit coupling a gap in r²SCAN is usually too narrow, so it needn't be nearer the real one than the gap without.", "The magnetic orders were compared without spin–orbit coupling, which is strong on Ir, and can change which is lowest.", "r²SCAN can choose the wrong magnetic order, or give one to a crystal that really has none."], "caution": "The crystal's structure or ground state is in some doubt; see the notes after the results.", "structure": {"cell": {"a": 4.599, "b": 4.791, "c": 4.821, "alpha": 97.49, "beta": 97.37, "gamma": 97.99}, "sites": [["Sr", "1a", 0, 0, 0], ["Ir", "1h", 0.5, 0.5, 0.5], ["F", "2i", 0.1553, 0.5602, 0.2567], ["F", "2i", 0.2589, 0.1587, 0.5621], ["F", "2i", 0.4436, 0.75, 0.8434]], "relaxed_in": "r²SCAN", "starting_structure": "a guess, made by putting other elements into another crystal's structure, and relaxing or resizing it with learned potentials"}, "ground_state": {"method": "r²SCAN", "program": "dft", "energy_above_hull_meV_per_atom": 0, "magnetic_order": "ferromagnetic", "kind_of_order_is_decided_in_this_method": false}, "notes_on_the_results": {"notes": ["The anisotropy is not settled, since second variation couldn't be solved, and self-consistent runs alone aren't made for an order of so low a symmetry. The finest k-mesh has 168 points, with a smearing of 0.05 eV.", "The remaining notes are on the crystal's structure and ground state.", "The crystal's relaxation began in space group R-3 with 8 atoms in the primitive cell, and didn't keep that symmetry.", "The magnetic order is undecided, since the lowest states are too close to rank with confidence.", "Without a U, the gap in r²SCAN of a compound with moments on an open d shell can be several times too narrow."]}, "run_times": {"this_calculation": ["r²SCAN single point with force-theorem magnetic anisotropy, stopped by an error (8 atoms, 168 k-points, spin-polarised): 12 s on 16 vCPUs (AMD EPYC).", "r²SCAN single point (8 atoms, 168 k-points, spin-polarised): 25 s on 4 vCPUs (AMD EPYC).", "pymatgen, Ewald sums of magnetic dipoles: 2 s on 4 vCPUs (AMD EPYC).", "Together these used 5.0 vCPU-minutes."]}}